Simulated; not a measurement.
{"film": "amorphous InGaZnO₄ of low density (5.24 g/cm³)", "defect": "one F in place of an O", "series": "F atoms in place of O in amorphous InGaZnO₄ of low density (5.24 g/cm³), from site to site", "method": "Plane-wave PAW DFT in our DFT code, at the one k-point (¼, ¼, ¼) and at the film's own fixed lattice. r²SCAN found the structures, with the middle of a smooth cutoff at 330 eV in the searches and then at 540 eV. HSE06, DD-PBE0 and HISS are single points at those structures, at 510 eV. DD-PBE0 has 1/ε∞ = 0.307 of exact exchange, by the film's calculated ε∞, and HISS is a double range-separated hybrid. An even number of electrons was relaxed without spin, and then tested for a lower magnetic state in r²SCAN, but not in the hybrids. \"HSE06, relaxed\" is no single point, but has each structure converged again in HSE06. At each charge DFT relaxed starting structures about the site. Where a first round of those gave a form of the wanted sort, with an even number of electrons, a learned potential proposed more. The lowest form of that sort was taken, which needn't be the lowest in the cell. Where hops were searched, it then settled, step by step, into any lower minimum that it reaches with its charge kept, either over less than 0.2 eV or, if that minimum is no hop away, by a way no higher than its lowest hop. The film wasn't annealed about it. At +1 it's the ion F⁻ at the chosen O's site, or within 2.5 Å of it. At −1, r²SCAN searched for a form that traps two further electrons on metals, of which one lies within 4.2 Å of that site or of the ion. Where there is none, or the level (+1/−1) lies over the conduction edge, it's a shallow donor as far as this search shows, and any such trap is at most metastable. Its starts had the ion at or beside its site, so that form and level are for an ion that has had no time to diffuse away. Parting into a neutral vacancy and a distant ion is often lower, and is estimated apart, where both were calculated. That adds the vacancy's formation energy to that of the added ion that is its cell's lowest in r²SCAN, with no interaction or barrier. Charge 0 wasn't searched, since all three traps of one electron that we tested gave it to the band in a larger cell. A hop moves the defect by over 1.5 Å, or changes which anions are bonded to each other. It keeps its charge all the way, and in r²SCAN has a barrier back of at least 0.15 eV. Ways on which the charge leaves for a band weren't aimed at, and don't count. A move of under 2.5 Å counts only if the ion both loses a metal and gains one. Changing places with an O was hardly searched. A hop may only cross the void that it's in, and leaving that can take several times as much, so the lowest doesn't show how mobile it is. Its hops were aimed at places between the film's atoms. Most leave its own site vacant, though an O may move in. Those by way of a second vacancy, which may be far lower, weren't searched. A hop's barrier is r²SCAN's highest saddle over the start, with no zero-point energy or correction for images. Where it has several, those within 0.1 eV of that one were tested too, and some lower ones, as where its prefactor is large. Its rate adds the waiting time over any of them that lengthens the wait by a quarter or more in some method. An untested one may still be the slowest. A rate is along that one way, and counts no time in any minimum but the start. A hop's end may fall further. A single hop may be undone, so these aren't the activation energies of diffusion. Climbing-image nudged elastic bands (NEBs) ran towards the likeliest neighbouring minima. A saddle was sought at each hump, and any that converged was relaxed down both sides, until saddles, or NEBs with no hump, joined the two ends, or a few rounds had run. The lowest hops found are given, with each sort of end in turn. Rates are from harmonic transition-state theory with quantum modes and no thermal expansion, times Skodje and Truhlar's tunnelling factor for a parabolic barrier. A prefactor is one saddle's rate divided by exp(−barrier/kT), so it includes the zero-point energy, which the barrier leaves out. Every method's rate has r²SCAN's prefactor, in which any other mode within 15 cm⁻¹ of zero counts as 15. The modes are the whole cell's, at the lower cutoff. Structures and charges are r²SCAN's. A way that was still unjoined after a few rounds of NEBs was dropped, unless those put it under every joined hop, in which case more were run. In, Ga and Zn count as bonded to O, F or N within 2.65, 2.35 and 2.5 Å, and to Cl within 0.35 more. Two anions are bonded within 2.1 Å, or 2.3 with Cl. A metal's count of O leaves out an added O₂. Its bond to O is broken or made if it passes that length by 0.15 Å on both sides.", "film's_making": "The film is modelled by 8 cubic, periodic and stoichiometric cells of 168 atoms, with no surface and no hydrogen of their own. A learned potential cooled each from a melt, at 10 K/ps from 1,900 to 700 K, in a swollen box that it then released, which left it less dense, with wider voids. r²SCAN relaxed the cells to zero pressure, though a cube keeps a shear stress of about 1 GPa, and aged them: it put a vacancy (neutral, and +2) or a proton at each O, or a hydride beside each metal atom, relaxed, undid that and relaxed again, and kept any form that was over 0.04 eV lower with no O–O or metal–metal bond. A wider search can still find lower ones. A sputtered or ALD film isn't made so, and its structure may differ.", "known_errors": "At 14 sites of seven such defects in two compositions, r²SCAN's search was repeated with about twice the starts and paths. Two, of F and Cl in an O's place, found lower starts and hadn't ended. Of the others' 14 lowest barriers, eight stayed within 0.05 eV, and six fell, by 3 to 23%, so a lower hop is often missed. Converged again in cells four times as large, in r²SCAN at the lower cutoff, 13 barriers moved by 0.06 eV (root mean square; 4% of their mean), and one of them by about 20%. Another, which moves 26 atoms, didn't converge there. At the same structures, 94 r²SCAN barriers, none of them O₂'s, differed in VASP by 0.05 eV (root mean square; 4% of their mean), and the oxide ion's by 9%. Against the RPA at the same structures, 131 barriers of F, Cl, N₂ and the oxide ion differed by 8% in r²SCAN, 4% in HSE06, 5% in DD-PBE0 and 14% in HISS (root mean squares, over their mean of 1.3 eV). These defects' prefactors weren't tested, and nor was the harmonic approximation.", "lab_check": "We know of no measured barrier or rate that is surely this defect's, so these values are unchecked.", "cell": {"atoms": "In24 Ga24 Zn24 O96", "side_Å": 13.43, "film's_density_g/cm³": 5.24}, "site": "cell 1, site 167 (InGaZn), an O that was chosen at random, apart from its cell's others", "charges": [{"charge": "+1", "start": {"it_is": "a fluoride ion", "its_anions": [{"atom": "F", "its_metals_(and_how_many_O_each_has)": "Zn at 2.03 Å (3 O), In at 2.15 Å (4 O)", "Bader_charge_e": -0.79}]}, "search": "18 relaxations at neighbouring places, 8 NEBs and 10 saddles, some of which may be the same", "hops": [{"hop": "F moves to another place", "its_move_Å": 5.52, "its_metals": {"kept": "Zn", "lost": "In", "gained": "In"}, "from_its_site_at_the_start_and_the_end_Å": [0.4, 5.6], "an_O_ends_within_1_Å_of_where_it_was": false, "saddles_on_the_way": 2, "film's_change": {"furthest_move": "F by 5.52 Å", "move_over_0.5_Å": "1 F, 2 Zn and 1 O", "bonds_broken": "2 Zn–O", "bonds_made": "1 Zn–O"}, "saddle": {"its_unstable_mode_moves_most": "F", "its_anions": [{"atom": "F", "its_metals_(and_how_many_O_each_has)": "Zn at 1.89 Å (3 O)", "Bader_charge_e": -0.79}], "atoms_within_3.5_Å_of_the_moving_F_xyz": "F 0.00 0.00 0.00; Zn -1.47 -0.82 -0.85; O -2.61 0.71 -0.37; In -1.43 2.40 0.02; Zn -0.67 0.43 2.75; O -0.65 2.18 1.89; O -1.58 -2.75 0.55; O -1.12 -2.21 -2.11; O 0.41 -1.20 3.03; In 0.25 -2.84 1.68; O -2.40 -0.70 2.36; O 2.30 2.35 1.19", "imaginary_wavenumber_cm⁻¹": 108}, "end": {"it_is": "a fluoride ion", "its_anions": [{"atom": "F", "its_metals_(and_how_many_O_each_has)": "Zn at 1.96 Å (3 O), In at 2.19 Å (5 O)", "Bader_charge_e": -0.78}]}, "end_over_the_start_eV": {"r²SCAN": 1.11, "HSE06": 1.15, "DD-PBE0": 1.18, "HISS": 1.21, "HSE06, relaxed": 1.14}, "barrier_eV": {"r²SCAN": 1.54, "HSE06": 1.56, "DD-PBE0": 1.62, "HISS": 1.69, "HSE06, relaxed": 1.51}, "barrier's_range_across_methods": {"eV": 0.18, "percent_of_their_mean": 11}, "zero-point_change_eV": -0.02, "other_saddles_that_slow_it": [{"over_r²SCAN's_highest_eV": {"r²SCAN": -0.24, "HSE06": -0.32, "DD-PBE0": -0.34, "HISS": -0.37}, "imaginary_wavenumber_cm⁻¹": 82, "zero-point_change_eV": -0.01, "prefactor_THz": {"100 °C": 7.5, "250 °C": 7.7, "400 °C": 7.8}}], "rates": {"100 °C": {"prefactor_THz": 160.0, "log10_of_the_rate_per_second": {"r²SCAN": -6.6, "HSE06": -6.9, "DD-PBE0": -7.6, "HISS": -8.6, "HSE06, relaxed": -6.2}, "range_in_decades": 2.4}, "250 °C": {"prefactor_THz": 170.0, "log10_of_the_rate_per_second": {"r²SCAN": -0.7, "HSE06": -0.8, "DD-PBE0": -1.4, "HISS": -2.1, "HSE06, relaxed": -0.4}, "range_in_decades": 1.7}, "400 °C": {"prefactor_THz": 170.0, "log10_of_the_rate_per_second": {"r²SCAN": 2.5, "HSE06": 2.5, "DD-PBE0": 2.1, "HISS": 1.5, "HSE06, relaxed": 2.9}, "range_in_decades": 1.3}}, "notes": ["Its rates count the other saddle given too, while the barrier and the prefactor beside them are those of r²SCAN's highest alone. A height over it is from single points at both saddles, as the search left them, with spin tested only at a narrow gap. Relaxed HSE06 takes HSE06's."]}], "barriers_of_the_other_hops_that_were_found,_in_r²SCAN_at_the_lower_cutoff_eV": [1.88, 2.04]}], "note_on_the_runs": "A run of rough relaxations has up to four, with the time of all and the steps of the longest.", "run_times": ["rough r²SCAN relaxations of a search, in our DFT code, 5 runs (168 atoms): 488 to 2,221 s each on 4 vCPUs (AMD EPYC, Intel Xeon).", "rough r²SCAN bands, with their saddles and descents, in our DFT code, 8 runs (168 atoms): 1,749 to 5,045 s each on 4 vCPUs (AMD EPYC, AMD EPYC 9755, Intel Xeon).", "r²SCAN saddle search and single point, in our DFT code (168 atoms): 330 s on 8 vCPUs (AMD EPYC 9755).", "single points in HSE06, DD-PBE0, HISS, with the search for lower states, in our DFT code, 2 runs (168 atoms): 39 to 58 s each on one H100.", "HSE06 saddle search and single point, in our DFT code (168 atoms): 74 s on one H100.", "r²SCAN relaxation and single point, in our DFT code (168 atoms): 269 s on 8 vCPUs (Intel Xeon).", "HSE06 relaxation and single point, in our DFT code (168 atoms): 25 s on one H100.", "the whole cell's rough r²SCAN force constants, by finite differences, in our DFT code, 3 runs (168 atoms): 220 to 240 s each on one H100.", "single points in r²SCAN, HSE06, DD-PBE0, HISS, with the search for lower states, in our DFT code, 2 runs (168 atoms): 42 to 48 s each on one H100."]}